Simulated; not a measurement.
{"formula": "K2SiO2(OH)2·5H2O", "space_group": "P2_1", "property": "Bader charges", "method": {"name": "r²SCAN+rVV10, with Bader's analysis of the density", "program": "our DFT code", "known_error": "In our tests on over 100 crystals, our DFT code's and VASP's mean charges of an element differed by 0.01 e in the median, and by about 0.3 e at most, in perchlorates, where our DFT code's match a calculation with all the electrons."}, "notes": ["Sites are numbered by element in the order of the structure's list, and are given only where an element's atoms differ by 0.05 e or more.", "A Bader charge is not an oxidation state: in a salt it's usually smaller, and in an alloy it also counts how the atoms share the space.", "Our own script averages the atoms' charges, and gives any maximum of the density on a bond between two like atoms of a non-metal or metalloid to those atoms.", "The remaining notes are on the crystal's structure and ground state.", "The gap in r²SCAN+rVV10 is typically 20 to 30% too narrow, by our tests."], "values": {"mean_charges_e": {"K": 0.88, "H": 0.63, "Si": 3.31, "O": -1.4}, "charges_of_unlike_sites_e": {"O1": -1.3, "O2": -1.28, "O3": -1.57, "O4": -1.49, "O5": -1.3, "O6": -1.52, "O7": -1.57, "O8": -1.27, "O9": -1.26}, "mean_basin_volumes_Å3": {"K": 19.6, "H": 1.7, "Si": 2.8, "O": 17.9}}, "structure": {"cell": {"a": 6.567, "b": 5.892, "c": 11.804, "beta": 96.86}, "sites": [["K", "2a", 0.061, 0, 0.1393], ["K", "2a", 0.3988, 0.8875, 0.3973], ["H", "2a", 0.0754, 0.4928, 0.6175], ["H", "2a", 0.0748, 0.7383, 0.6731], ["H", "2a", 0.044, 0.5243, 0.2415], ["H", "2a", 0.122, 0.1994, 0.5129], ["H", "2a", 0.1893, 0.1371, 0.6449], ["H", "2a", 0.2622, 0.5316, 0.1894], ["H", "2a", 0.3129, 0.677, 0.0149], ["H", "2a", 0.3303, 0.2926, 1.0001], ["H", "2a", 0.4071, 0.8695, 0.6705], ["H", "2a", 0.4236, 0.4113, 0.852], ["H", "2a", 0.3635, 0.4078, 0.3421], ["H", "2a", 0.4733, 0.1477, 0.1627], ["Si", "2a", 0.3201, 0.9682, 0.8836], ["O", "2a", 0.014, 0.1238, 0.37], ["O", "2a", 0.1942, 0.2546, 0.5853], ["O", "2a", 0.205, 0.9414, 0.756], ["O", "2a", 0.2211, 0.7778, 0.9663], ["O", "2a", 0.1853, 0.5864, 0.2514], ["O", "2a", 0.2564, 0.2222, 0.9284], ["O", "2a", 0.434, 0.4353, 0.1029], ["O", "2a", 0.5105, 0.8435, 0.6181], ["O", "2a", 0.4759, -0.0105, 0.1883]], "relaxed_in": "r²SCAN+rVV10", "starting_structure": "a guess, made by putting other elements into another crystal's structure, and relaxing or resizing it with learned potentials"}, "ground_state": {"method": "r²SCAN+rVV10", "program": "our DFT code", "energy_above_hull_meV_per_atom": 0, "magnetic_order": "none"}, "run_times": {"this_property": ["Our DFT code, r²SCAN+rVV10 single point with Bader charges (48 atoms, 100 k-points): 30 s on 16 vCPUs (AMD EPYC)."]}}